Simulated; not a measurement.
{"film": "amorphous In₂O₃", "defect": "one added Cl", "series": "Added Cl atoms in amorphous In₂O₃, from site to site", "method": "Plane-wave PAW DFT in our DFT code, at the one k-point (¼, ¼, ¼) and at the film's own fixed lattice. r²SCAN found the structures, with the middle of a smooth cutoff at 330 eV in the searches and then at 540 eV. HSE06, DD-PBE0 and HISS are single points at those structures, at 510 eV. DD-PBE0 has 1/ε∞ = 0.243 of exact exchange, by the film's calculated ε∞, and HISS is a double range-separated hybrid. An even number of electrons was relaxed without spin, and then tested for a lower magnetic state in r²SCAN, but not in the hybrids. \"HSE06, relaxed\" is no single point, but has each structure converged again in HSE06. At each charge DFT relaxed starting structures about the site. Where a first round of those gave a form of the wanted sort, with an even number of electrons, a learned potential proposed more. The lowest form of that sort was taken, which needn't be the lowest in the cell. Where hops were searched, it then settled, step by step, into any lower minimum that it reaches with its charge kept, either over less than 0.2 eV or, if that minimum is no hop away, by a way no higher than its lowest hop. The film wasn't annealed about it. Only the ion Cl⁻ was searched, between the film's atoms or in the place of an O that it pushes out. The first starts lay within about 3.5 Å of the chosen O, and were followed wherever they relaxed to. A hop moves the defect by over 1.5 Å, or changes which anions are bonded to each other. It keeps its charge all the way, and in r²SCAN has a barrier back of at least 0.15 eV. Ways on which the charge leaves for a band weren't aimed at, and don't count. A move of under 2.5 Å counts only if the ion both loses a metal and gains one. Changing places with an O was hardly searched. A hop may only cross the void that it's in, and leaving that can take several times as much, so the lowest doesn't show how mobile it is. A hop's barrier is r²SCAN's highest saddle over the start, with no zero-point energy or correction for images. Where it has several, those within 0.1 eV of that one were tested too, and some lower ones, as where its prefactor is large. Its rate adds the waiting time over any of them that lengthens the wait by a quarter or more in some method. An untested one may still be the slowest. A rate is along that one way, and counts no time in any minimum but the start. A hop's end may fall further. A single hop may be undone, so these aren't the activation energies of diffusion. Climbing-image nudged elastic bands (NEBs) ran towards the likeliest neighbouring minima. A saddle was sought at each hump, and any that converged was relaxed down both sides, until saddles, or NEBs with no hump, joined the two ends, or a few rounds had run. The lowest hops found are given, with each sort of end in turn. Rates are from harmonic transition-state theory with quantum modes and no thermal expansion, times Skodje and Truhlar's tunnelling factor for a parabolic barrier. A prefactor is one saddle's rate divided by exp(−barrier/kT), so it includes the zero-point energy, which the barrier leaves out. Every method's rate has r²SCAN's prefactor, in which any other mode within 15 cm⁻¹ of zero counts as 15. The modes are the whole cell's, at the lower cutoff. Structures and charges are r²SCAN's. A way that was still unjoined after a few rounds of NEBs was dropped, unless those put it under every joined hop, in which case more were run. In, Ga and Zn count as bonded to O, F or N within 2.65, 2.35 and 2.5 Å, and to Cl within 0.35 more. Two anions are bonded within 2.1 Å, or 2.3 with Cl. A metal's count of O leaves out an added O₂. Its bond to O is broken or made if it passes that length by 0.15 Å on both sides.", "film's_making": "The film is modelled by 7 cubic, periodic and stoichiometric cells of 180 atoms, with no surface and no hydrogen of their own. A learned potential cooled each from a melt, at 30 K/ps from 1,900 to 700 K, at no pressure. Most compositions were cooled more slowly, but those like this one then tend to crystallise. 5 more of this film's cells were dropped for beginning to crystallise. r²SCAN relaxed the cells to zero pressure, though a cube keeps a shear stress of about 1 GPa, and aged them: it put a vacancy (neutral, and +2) or a proton at each O, or a hydride beside each metal atom, relaxed, undid that and relaxed again, and kept any form that was over 0.04 eV lower with no O–O or metal–metal bond. A wider search can still find lower ones. A sputtered or ALD film isn't made so, and its structure may differ.", "known_errors": "At 14 sites of seven such defects in two compositions, r²SCAN's search was repeated with about twice the starts and paths. Two, of F and Cl in an O's place, found lower starts and hadn't ended. Of the others' 14 lowest barriers, eight stayed within 0.05 eV, and six fell, by 3 to 23%, so a lower hop is often missed. Converged again in cells four times as large, in r²SCAN at the lower cutoff, 13 barriers moved by 0.06 eV (root mean square; 4% of their mean), and one of them by about 20%. Another, which moves 26 atoms, didn't converge there. At the same structures, 94 r²SCAN barriers, none of them O₂'s, differed in VASP by 0.05 eV (root mean square; 4% of their mean), and the oxide ion's by 9%. Against the RPA at the same structures, 131 barriers of F, Cl, N₂ and the oxide ion differed by 8% in r²SCAN, 4% in HSE06, 5% in DD-PBE0 and 14% in HISS (root mean squares, over their mean of 1.3 eV). These defects' prefactors weren't tested, and nor was the harmonic approximation.", "lab_check": "We know of no measured barrier or rate that is surely this defect's, so these values are unchecked.", "cell": {"atoms": "In72 O108", "side_Å": 13.55, "film's_density_g/cm³": 6.77}, "site": "cell 2, site 152, an O that was chosen at random, apart from its cell's others", "charges": [{"charge": "−1", "start": {"it_is": "a chloride ion", "its_anions": [{"atom": "Cl", "its_metals_(and_how_many_O_each_has)": "In at 2.48 Å (4 O), In at 2.82 Å (5 O)", "Bader_charge_e": -0.67}]}, "search": "21 relaxations at neighbouring places, 35 NEBs and 19 saddles, some of which may be the same", "hops": [{"hop": "Cl moves to another place", "its_move_Å": 2.95, "its_metals": {"kept": "In", "lost": "In", "gained": "In2"}, "saddles_on_the_way": 3, "film's_change": {"furthest_move": "Cl by 2.95 Å", "move_over_0.5_Å": "1 Cl, 12 O and 3 In", "bonds_broken": "9 In–O", "bonds_made": "11 In–O"}, "saddle": {"its_unstable_mode_moves_most": "Cl", "its_anions": [{"atom": "Cl", "its_metals_(and_how_many_O_each_has)": "In at 2.37 Å (4 O), In at 2.73 Å (5 O)", "Bader_charge_e": -0.66}], "atoms_within_3.5_Å_of_the_moving_Cl_xyz": "Cl 0.00 0.00 0.00; In -1.07 1.50 -1.50; In 2.06 -1.02 1.49; O -1.01 -2.58 -0.75; O 0.32 -1.59 2.40; O 1.94 0.97 2.08; O 3.07 -0.86 -0.31; O -2.52 0.14 -2.00; O -0.01 3.13 -0.76; In -0.38 -3.20 1.09", "imaginary_wavenumber_cm⁻¹": 76}, "end": {"it_is": "a chloride ion", "its_anions": [{"atom": "Cl", "its_metals_(and_how_many_O_each_has)": "In at 2.42 Å (4 O), In at 2.81 Å (5 O), In at 2.84 Å (5 O)", "Bader_charge_e": -0.67}]}, "end_over_the_start_eV": {"r²SCAN": 1.91, "HSE06": 1.64, "DD-PBE0": 1.65, "HISS": 1.4, "HSE06, relaxed": 1.66}, "barrier_eV": {"r²SCAN": 2.17, "HSE06": 1.9, "DD-PBE0": 1.91, "HISS": 1.69, "HSE06, relaxed": 1.93}, "barrier's_range_across_methods": {"eV": 0.47, "percent_of_their_mean": 25}, "zero-point_change_eV": 0.1, "rates": {"100 °C": {"prefactor_THz": 0.015, "log10_of_the_rate_per_second": {"r²SCAN": -19.1, "HSE06": -15.5, "DD-PBE0": -15.7, "HISS": -12.7, "HSE06, relaxed": -15.9}, "range_in_decades": 6.4}, "250 °C": {"prefactor_THz": 0.023, "log10_of_the_rate_per_second": {"r²SCAN": -10.5, "HSE06": -7.9, "DD-PBE0": -8.1, "HISS": -5.9, "HSE06, relaxed": -8.2}, "range_in_decades": 4.6}, "400 °C": {"prefactor_THz": 0.028, "log10_of_the_rate_per_second": {"r²SCAN": -5.8, "HSE06": -3.8, "DD-PBE0": -3.9, "HISS": -2.2, "HSE06, relaxed": -4.0}, "range_in_decades": 3.6}}, "notes": ["Much of the cell rearranges on the way, so its barrier and prefactor may depend strongly on the cell's size."]}, {"hop": "Cl moves to another place", "its_move_Å": 2.77, "its_metals": {"kept": "In", "lost": "In", "gained": "In2"}, "saddles_on_the_way": 3, "film's_change": {"furthest_move": "O by 3.45 Å", "move_over_0.5_Å": "16 O, 1 Cl and 8 In", "bonds_broken": "17 In–O", "bonds_made": "17 In–O"}, "saddle": {"its_unstable_mode_moves_most": "O", "its_anions": [{"atom": "Cl", "its_metals_(and_how_many_O_each_has)": "In at 2.47 Å (4 O), In at 2.89 Å (5 O), In at 2.91 Å (5 O)", "Bader_charge_e": -0.67}], "moving_O's_metals": "In at 2.11 Å (5 O), In at 2.14 Å (4 O), In at 2.37 Å (6 O)", "atoms_within_3.5_Å_of_the_moving_O_xyz": "O 0.00 0.00 0.00; In -1.93 -0.85 -0.04; In 0.79 1.76 0.93; In 0.78 -1.75 -1.39; O -0.22 -2.57 0.24; O 2.59 0.67 0.76; In 0.26 -1.85 2.11; Cl -1.57 1.97 1.63; O 1.79 -0.34 -2.58; O -2.88 0.54 -1.25; O -0.97 -1.11 -2.83; O 0.73 -0.04 3.27"}, "end": {"it_is": "a chloride ion", "its_anions": [{"atom": "Cl", "its_metals_(and_how_many_O_each_has)": "In at 2.56 Å (4 O), In at 2.57 Å (5 O), In at 2.80 Å (5 O)", "Bader_charge_e": -0.69}]}, "end_over_the_start_eV": {"r²SCAN": 0.47, "HSE06": 0.35, "DD-PBE0": 0.36, "HISS": 0.22, "HSE06, relaxed": 0.33}, "barrier_eV": {"r²SCAN": 2.71, "HSE06": 2.82, "DD-PBE0": 2.81, "HISS": 3.03, "HSE06, relaxed": 2.84}, "barrier's_range_across_methods": {"eV": 0.32, "percent_of_their_mean": 11}, "notes": ["It has no rates, as the start or the saddle has another imaginary mode, or the saddle none.", "Much of the cell rearranges on the way, so its barrier and prefactor may depend strongly on the cell's size."]}], "barriers_of_the_other_hops_that_were_found,_in_r²SCAN_at_the_lower_cutoff_eV": [2.85]}], "note_on_the_runs": "A run of rough relaxations has up to four, with the time of all and the steps of the longest.", "run_times": ["rough r²SCAN relaxations of a search, in our DFT code, 6 runs (181 atoms): 321 to 3,093 s each on 4 vCPUs (AMD EPYC, AMD EPYC 9755, Intel Xeon).", "rough r²SCAN bands, with their saddles and descents, in our DFT code, 35 runs (181 atoms): 284 to 11,574 s each on 4 vCPUs (AMD EPYC, AMD EPYC 9755, Intel Xeon).", "r²SCAN saddle search and single point, in our DFT code, 2 runs (181 atoms): 279 to 899 s each on 8 vCPUs (AMD EPYC, Intel Xeon).", "single points in HSE06, DD-PBE0, HISS, with the search for lower states, in our DFT code, 4 runs (181 atoms): 40 to 44 s each on one H100.", "HSE06 saddle search and single point, in our DFT code, 2 runs (181 atoms): 33 to 37 s each on one H100.", "r²SCAN relaxation and single point, in our DFT code, 2 runs (181 atoms): 309 to 652 s each on 8 vCPUs (Intel Xeon).", "HSE06 relaxation and single point, in our DFT code, 2 runs (181 atoms): 23 s each on one H100.", "the whole cell's rough r²SCAN force constants, by finite differences, in our DFT code, 3 runs (181 atoms): 200 to 305 s each on one H100."]}